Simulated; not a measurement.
{"formula": "KAlBr4", "space_group": "Pnna", "property": "Bader charges", "method": {"name": "r²SCAN+rVV10, with Bader's analysis of the density", "program": "our DFT code", "known_error": "In our tests on over 100 crystals, our DFT code's and VASP's mean charges of an element differed by 0.01 e in the median, and by about 0.3 e at most, in perchlorates, where our DFT code's match a calculation with all the electrons."}, "notes": ["A Bader charge is not an oxidation state: in a salt it's usually smaller, and in an alloy it also counts how the atoms share the space.", "Our own script averages the atoms' charges, and gives any maximum of the density on a bond between two like atoms of a non-metal or metalloid to those atoms.", "The remaining notes are on the crystal's structure and ground state.", "The gap of a halide in r²SCAN+rVV10 is typically 25 to 35% too narrow, by our tests."], "structure": {"cell": {"a": 7.622, "b": 10.12, "c": 10.104}, "sites": [["K", "4d", 0.1751, 0.25, 0.25], ["Al", "4c", 0.25, 0, 0.681], ["Br", "8e", 0.0112, 0.0458, 0.8156], ["Br", "8e", 0.1674, 0.6782, 0.9476]], "relaxed_in": "r²SCAN+rVV10", "starting_structure": "a guess, made by putting other elements into another crystal's structure, and relaxing or resizing it with learned potentials"}, "values": {"mean_charges_e": {"K": 0.86, "Al": 2.36, "Br": -0.81}, "mean_basin_volumes_Å3": {"K": 21.6, "Al": 5.3, "Br": 41.6}}, "ground_state": {"method": "r²SCAN+rVV10", "program": "our DFT code", "energy_above_hull_meV_per_atom": 0, "magnetic_order": "none"}, "run_times": {"this_property": ["Our DFT code, r²SCAN+rVV10 single point with Bader charges (24 atoms, 54 k-points): 20 s on 16 vCPUs (Intel Xeon)."]}}